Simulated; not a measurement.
{"material": "P6₃/mmc Ti(0001) on C2/m Al₂O₃(100)", "family": "metals on semiconductors and insulators", "design": {"substrate": "Al2O3 C2/m", "film": "Ti", "fit": 1}, "method": "One abrupt interface between two stoichiometric slabs in vacuum, at 0 K, with the film strained to the substrate. Each crystal was relaxed beforehand in r²SCAN+rVV10 in VASP. The learned potential PET-MAD ranked its faces and endings, and with D3 chose the arrangement, and but for a ferromagnet set the film's thinning and inner displacements and each slab's far face, which DFT holds as they are. r²SCAN+rVV10 in our DFT code (PAW, 480 eV, dipole correction) relaxed up to 6 Å on each side of the interface, and the same atoms of each slab alone, for up to three pairs of endings. The values are those of the pair with the highest work of separation less what its two cuts cost in the potential. Band edges are those of the unstrained bulk crystals in HSE06, plus any spin–orbit shift from r²SCAN in VASP, lined up by the atoms' potentials in each slab's middle, and followed to the interface along any field there.", "check_against_measurements": {"summary": "The barriers were compared with published measurements on 249 pairs, whatever face was measured and with a pair's two barriers related by its measured gap, and were 0.45 eV off for electrons and 0.53 for holes (root mean square), with the largest misses on wide gaps. Their differences between two substrates under one metal beat predicting none, though for electrons only narrowly without the gaps of over 5 eV, but those between two metals on one substrate didn't: they were 0.44 eV off against 0.38, though 70% of those measured at 0.2 eV or more had the right sign. The works were compared with those of 62 pairs, mostly from liquid drops on ceramics or glass and then raised by 28% (the median by which the solid metals' calculated surface energies exceed their liquids' measured surface tensions), and were 0.76 J/m² too high on average, most of all on nitrides, SiC and diamond, and their differences were worse than predicting none (1.04 against 0.54 J/m²). The dipole is unchecked. Where two metals' barriers were calculated to differ by 0.65 eV or more, the measured difference was typically a third of that, so a ranking of metals is the calculation's, and may not hold in real contacts. The 25 electron barriers that were calculated at 0.6 eV or less, with 1.5 eV or more for holes, were 0.5 eV too low on average. About a fifth of the library was added after this comparison: most of its magnets, ordered alloys and semimetals, every crystal of over 24 atoms, and those with Pr, Nd or a noble gas. Eleven electron barriers with those metals, seven of them Cr's, were then 0.77 eV off, or 0.43 without Cr on BN, which was 2.2 eV too low. Three more were stopped unfinished.", "properties": {"electron barrier": {"bar": "missed, with an error in a change of substrate of 0.63 eV, against a bar of 0.40 and 1.31 for predicting no change", "least_change_taken_as_resolved": "0.65 eV"}, "hole barrier": {"bar": "missed, with an error in a change of substrate of 0.80 eV, against a bar of 0.40 and 1.71 for predicting no change", "least_change_taken_as_resolved": "0.8 eV"}}, "failed": {"a barrier's change between two metals on one substrate": "an error of 0.44 eV, against a bar of 0.40 and 0.38 for predicting no change", "work of separation": "an error in a change of 1.04 J/m², against a bar of 0.45 and 0.54 for predicting no change"}}, "known_limit": "Against measurements of liquid metals on crystals with a gap, this method's works of separation did worse than predicting no change. They are those of ideal, clean faces, and can be many times the measured ones, above all on diamond, SiC and nitrides. Our DFT code often warns that a k-mesh, which is shifted off Γ, lacks the crystal's symmetry. For 107 bulk crystals with that warning, the HSE06 gaps were within 0.1 eV of VASP's. Its effect on the slabs is untested.", "warnings": ["Nothing tests whether the two crystals would react, or whether this interface could be grown. Other faces, endings or oxygen contents can give very different values."], "caution": "Some of these results are doubtful; see the notes after them.", "substrate": {"formula": "Al2O3", "space_group": "C2/m", "lattice_lengths_A": [11.754, 2.903, 5.61], "face": "(100)", "cells_in_the_ending": 1, "outer_planes_before_relaxing": "AlO₂, Al at 0.9 Å, O₂ at 2.0 Å", "hse06_gap_eV": 6.64, "spin_orbit_coupling_included": false, "bare_ionisation_energy_eV": 7.94, "bare_electron_affinity_eV": 1.3}, "film": {"formula": "Ti", "space_group": "P6_3/mmc", "lattice_lengths_A": [2.93, 2.93, 4.638], "face": "(0001)", "cells_in_the_ending": 1, "outer_planes_before_relaxing": "Ti, Ti at 2.3 Å", "bare_work_function_eV": 4.73}, "fit": "9 cells of Ti(0001) on 4 of Al₂O₃(100), with [11-20] along [010], in 65.1 Å² and 205 atoms; the film is strained by +1.9% and −4.5% in the plane and +0.4% along its normal", "values": {"electron_barrier_eV": 1.52, "hole_barrier_eV": 5.12, "work_of_separation_J_per_m2": 1.28, "shortest_distance_across_A": 2.08, "interface_dipole_eV": 1.92}, "standard_errors": {}, "definitions": {"electron_barrier_eV": "The substrate's conduction edge less the Fermi level.", "hole_barrier_eV": "The Fermi level less the substrate's valence edge.", "work_of_separation_J_per_m2": "The energy to part the interface into two relaxed slabs, with the film still strained.", "shortest_distance_across_A": "The shortest distance between an atom of the substrate and one of the film.", "interface_dipole_eV": "How far joining raises the film's levels against the substrate's, from where a common vacuum level puts them."}, "search": ["the learned potential PET-MAD, with D3's dispersion, relaxed 32 placings, and has a work of separation of 1.60 J/m² for this one", "Al₂O₃ ends, before relaxing and in one cell of its face, in AlO₂, Al at 0.9 Å, O₂ at 2.0 Å", "Ti ends, before relaxing and in one cell of its face, in Ti, Ti at 2.3 Å"], "other_endings": [], "bonding": "shortest distance across 2.08 Å (Ti–O, the film's atom first); contacts within 1.17 times their covalent radii and 0.7 Å of both atoms' shortest: Ti–O 10.7 per nm² at 2.08–2.55 Å, Ti–Al 7.7 per nm² at 2.77–2.92 Å", "structure": {"cell_A": [[2.903, 0.0, 0.0], [0.0, 22.439, 0.0], [0.0, 0.0, 46.08]], "symbols": "O O Al Al O O Al Al O O O O Al Al O O Al Al O O O O Al Al O O Al Al O O O O Al Al O O Al Al O O O O Al Al O O Al Al O O O O Al Al O O Al Al O O O O Al Al O O Al Al O O O O Al Al O O Al Al O O O O Al Al O O Al Al O O O O Al Al O O Al Al O O O O Al Al O O Al Al O O O O Al Al O O Al Al O O O O Al Al O O Al Al O O O O Al Al O O Al Al O O O O Al Al O O Al Al O O O O Al Al O O Al Al O O Ti Ti Ti Ti Ti Ti Ti Ti Ti Ti Ti Ti Ti Ti Ti Ti Ti Ti Ti Ti Ti Ti Ti Ti Ti Ti Ti Ti Ti Ti Ti Ti Ti Ti Ti Ti Ti Ti Ti Ti Ti Ti Ti Ti Ti", "substrate_atoms": 160, "positions_from_the_learned_potential_A": [[1.45, 1.14, 6.81], [1.45, 4.31, 6.84], [0.0, 5.53, 7.07], [1.45, 2.72, 7.65], [0.0, 2.7, 8.66], [0.0, 5.56, 8.89], [1.45, 5.52, 9.86], [0.0, 2.8, 10.55], [1.45, 3.97, 10.64], [1.45, 1.45, 10.74], [0.0, 2.64, 12.49], [2.9, 0.11, 12.62], [1.45, 1.28, 12.66], [0.0, 4.16, 13.43], [1.45, 4.11, 14.41], [1.45, 1.41, 14.52], [0.0, 1.36, 15.5], [1.45, 4.23, 16.27], [0.0, 5.41, 16.31], [2.9, 2.88, 16.44], [1.45, 4.06, 18.19], [1.45, 1.53, 18.32], [0.0, 2.71, 18.36], [1.45, 5.59, 19.13], [0.0, 5.54, 20.11], [0.0, 2.83, 20.22], [1.45, 2.78, 21.2], [0.0, 0.05, 21.97], [1.45, 1.23, 22.01], [1.45, 4.31, 22.14], [0.01, 5.49, 23.94], [0.01, 2.96, 24.03], [1.46, 4.14, 24.04], [0.01, 1.39, 24.81], [1.46, 1.35, 25.81], [1.47, 4.21, 25.92], [0.01, 4.16, 26.88], [1.47, 1.33, 27.68], [0.0, 2.64, 27.8], [0.02, 0.07, 27.75], [1.45, 6.75, 6.81], [1.45, 9.92, 6.84], [0.0, 11.14, 7.07], [1.45, 8.33, 7.65], [0.0, 8.31, 8.66], [0.0, 11.17, 8.89], [1.45, 11.13, 9.86], [0.0, 8.41, 10.55], [1.45, 9.57, 10.64], [1.45, 7.06, 10.74], [0.0, 8.25, 12.49], [2.9, 5.72, 12.62], [1.45, 6.89, 12.66], [0.0, 9.77, 13.43], [1.45, 9.72, 14.41], [1.45, 7.02, 14.52], [0.0, 6.97, 15.5], [1.45, 9.84, 16.27], [0.0, 11.02, 16.31], [2.9, 8.49, 16.44], [1.45, 9.67, 18.19], [1.45, 7.14, 18.32], [0.0, 8.32, 18.36], [1.45, 11.2, 19.13], [0.0, 11.15, 20.11], [0.0, 8.44, 20.22], [1.45, 8.39, 21.2], [0.0, 5.66, 21.97], [1.45, 6.84, 22.01], [1.45, 9.92, 22.14], [2.9, 11.09, 23.92], [0.0, 8.55, 24.07], [1.45, 9.73, 24.04], [0.03, 7.0, 24.9], [1.48, 6.98, 25.91], [1.44, 9.86, 25.92], [2.89, 9.84, 26.87], [1.5, 7.0, 27.84], [0.07, 8.33, 27.8], [0.04, 5.67, 27.82], [1.45, 12.36, 6.81], [1.45, 15.53, 6.84], [0.0, 16.75, 7.07], [1.45, 13.94, 7.65], [0.0, 13.92, 8.66], [0.0, 16.78, 8.89], [1.45, 16.74, 9.86], [0.0, 14.02, 10.55], [1.45, 15.18, 10.64], [1.45, 12.67, 10.74], [0.0, 13.86, 12.49], [2.9, 11.33, 12.62], [1.45, 12.5, 12.66], [0.0, 15.38, 13.43], [1.45, 15.33, 14.41], [1.45, 12.63, 14.52], [0.0, 12.58, 15.5], [1.45, 15.45, 16.27], [0.0, 16.63, 16.31], [2.9, 14.1, 16.44], [1.45, 15.28, 18.19], [1.45, 12.75, 18.32], [0.0, 13.93, 18.36], [1.45, 16.81, 19.13], [0.0, 16.76, 20.11], [0.0, 14.05, 20.22], [1.45, 14.0, 21.2], [0.0, 11.27, 21.97], [1.45, 12.45, 22.01], [1.45, 15.53, 22.14], [2.9, 16.7, 23.93], [2.88, 14.18, 24.04], [1.44, 15.36, 24.05], [2.87, 12.63, 24.82], [1.42, 12.61, 25.82], [1.43, 15.47, 25.94], [2.88, 15.45, 26.91], [1.39, 12.62, 27.7], [2.88, 13.94, 27.84], [2.83, 11.38, 27.78], [1.45, 17.97, 6.81], [1.45, 21.14, 6.84], [0.0, 22.36, 7.07], [1.45, 19.55, 7.65], [0.0, 19.53, 8.66], [0.0, 22.39, 8.89], [1.45, 22.35, 9.86], [0.0, 19.63, 10.55], [1.45, 20.79, 10.64], [1.45, 18.28, 10.74], [0.0, 19.46, 12.49], [2.9, 16.93, 12.62], [1.45, 18.11, 12.66], [0.0, 20.99, 13.43], [1.45, 20.94, 14.41], [1.45, 18.24, 14.52], [0.0, 18.19, 15.5], [1.45, 21.06, 16.27], [0.0, 22.24, 16.31], [2.9, 19.71, 16.44], [1.45, 20.89, 18.19], [1.45, 18.36, 18.32], [0.0, 19.54, 18.36], [1.45, 22.42, 19.13], [0.0, 22.37, 20.11], [0.0, 19.66, 20.22], [1.45, 19.61, 21.2], [0.0, 16.88, 21.97], [1.45, 18.06, 22.01], [1.45, 21.14, 22.14], [0.01, 22.3, 23.91], [0.01, 19.77, 24.04], [1.46, 20.94, 24.03], [0.0, 18.22, 24.86], [1.46, 18.2, 25.86], [1.47, 21.03, 25.91], [0.02, 20.99, 26.86], [1.45, 18.22, 27.78], [0.03, 19.5, 27.82], [2.88, 16.96, 27.85], [2.5, 16.91, 39.27], [1.11, 16.11, 37.08], [2.46, 16.89, 34.72], [1.09, 15.91, 32.33], [2.78, 16.91, 30.08], [0.89, 14.41, 39.27], [2.4, 13.61, 37.08], [0.85, 14.4, 34.72], [2.48, 13.46, 32.32], [1.12, 14.14, 30.05], [2.18, 11.92, 39.27], [0.78, 11.12, 37.08], [2.14, 11.91, 34.72], [1.06, 11.02, 32.32], [2.68, 11.64, 30.0], [0.56, 9.43, 39.27], [2.08, 8.63, 37.08], [0.52, 9.41, 34.72], [2.37, 8.71, 32.53], [0.22, 8.91, 29.83], [1.85, 6.94, 39.27], [0.46, 6.13, 37.08], [1.81, 6.92, 34.72], [0.36, 5.99, 32.72], [1.56, 7.02, 30.86], [0.24, 4.44, 39.27], [1.75, 3.64, 37.08], [0.2, 4.43, 34.72], [1.7, 3.71, 32.25], [0.04, 5.13, 29.84], [1.53, 1.95, 39.27], [0.14, 1.15, 37.08], [1.49, 1.94, 34.72], [0.07, 1.19, 32.37], [1.49, 2.4, 30.16], [2.82, 21.89, 39.27], [1.43, 21.09, 37.08], [2.78, 21.88, 34.72], [1.5, 21.1, 32.13], [0.06, 0.01, 29.9], [1.21, 19.4, 39.27], [2.72, 18.6, 37.08], [1.17, 19.39, 34.72], [1.97, 18.45, 32.21], [0.17, 19.64, 30.08]], "relaxed_positions_A": [[1.45, 1.14, 6.81], [1.45, 4.31, 6.84], [0.0, 5.53, 7.07], [1.45, 2.72, 7.65], [0.0, 2.7, 8.66], [0.0, 5.56, 8.89], [1.45, 5.52, 9.86], [0.0, 2.8, 10.55], [1.45, 3.97, 10.64], [1.45, 1.45, 10.74], [0.0, 2.64, 12.49], [2.9, 0.11, 12.62], [1.45, 1.28, 12.66], [0.0, 4.16, 13.43], [1.45, 4.11, 14.41], [1.45, 1.41, 14.52], [0.0, 1.36, 15.5], [1.45, 4.23, 16.27], [0.0, 5.41, 16.31], [2.9, 2.88, 16.44], [1.45, 4.06, 18.19], [1.45, 1.53, 18.32], [0.0, 2.71, 18.36], [1.45, 5.59, 19.13], [0.0, 5.54, 20.11], [0.0, 2.83, 20.22], [1.45, 2.78, 21.2], [0.0, 0.05, 21.97], [1.45, 1.23, 22.01], [1.45, 4.31, 22.14], [0.01, 5.49, 23.92], [0.01, 2.94, 24.0], [1.46, 4.13, 24.06], [0.0, 1.39, 24.82], [1.45, 1.34, 25.8], [1.47, 4.19, 25.91], [0.02, 4.14, 26.88], [1.45, 1.34, 27.67], [-0.0, 2.6, 27.76], [0.01, 0.05, 27.76], [1.45, 6.75, 6.81], [1.45, 9.92, 6.84], [0.0, 11.14, 7.07], [1.45, 8.33, 7.65], [0.0, 8.31, 8.66], [0.0, 11.17, 8.89], [1.45, 11.13, 9.86], [0.0, 8.41, 10.55], [1.45, 9.57, 10.64], [1.45, 7.06, 10.74], [0.0, 8.25, 12.49], [2.9, 5.72, 12.62], [1.45, 6.89, 12.66], [0.0, 9.77, 13.43], [1.45, 9.72, 14.41], [1.45, 7.02, 14.52], [0.0, 6.97, 15.5], [1.45, 9.84, 16.27], [0.0, 11.02, 16.31], [2.9, 8.49, 16.44], [1.45, 9.67, 18.19], [1.45, 7.14, 18.32], [0.0, 8.32, 18.36], [1.45, 11.2, 19.13], [0.0, 11.15, 20.11], [0.0, 8.44, 20.22], [1.45, 8.39, 21.2], [0.0, 5.66, 21.97], [1.45, 6.84, 22.01], [1.45, 9.92, 22.14], [2.9, 11.1, 23.91], [0.01, 8.54, 24.07], [1.46, 9.72, 24.08], [0.04, 7.0, 24.94], [1.49, 6.96, 25.93], [1.46, 9.88, 25.93], [2.91, 9.86, 26.91], [1.52, 7.0, 27.88], [0.08, 8.32, 27.8], [0.06, 5.64, 27.84], [1.45, 12.36, 6.81], [1.45, 15.53, 6.84], [0.0, 16.75, 7.07], [1.45, 13.94, 7.65], [0.0, 13.92, 8.66], [0.0, 16.78, 8.89], [1.45, 16.74, 9.86], [0.0, 14.02, 10.55], [1.45, 15.18, 10.64], [1.45, 12.67, 10.74], [0.0, 13.86, 12.49], [2.9, 11.33, 12.62], [1.45, 12.5, 12.66], [0.0, 15.38, 13.43], [1.45, 15.33, 14.41], [1.45, 12.63, 14.52], [0.0, 12.58, 15.5], [1.45, 15.45, 16.27], [0.0, 16.63, 16.31], [2.9, 14.1, 16.44], [1.45, 15.28, 18.19], [1.45, 12.75, 18.32], [0.0, 13.93, 18.36], [1.45, 16.81, 19.13], [0.0, 16.76, 20.11], [0.0, 14.05, 20.22], [1.45, 14.0, 21.2], [0.0, 11.27, 21.97], [1.45, 12.45, 22.01], [1.45, 15.53, 22.14], [2.9, 16.71, 23.91], [2.89, 14.18, 24.01], [1.44, 15.35, 24.06], [2.88, 12.63, 24.83], [1.42, 12.65, 25.82], [1.43, 15.48, 25.92], [2.88, 15.47, 26.91], [1.4, 12.65, 27.69], [2.88, 13.98, 27.85], [2.85, 11.43, 27.75], [1.45, 17.97, 6.81], [1.45, 21.14, 6.84], [0.0, 22.36, 7.07], [1.45, 19.55, 7.65], [0.0, 19.53, 8.66], [0.0, 22.39, 8.89], [1.45, 22.35, 9.86], [0.0, 19.63, 10.55], [1.45, 20.79, 10.64], [1.45, 18.28, 10.74], [0.0, 19.46, 12.49], [2.9, 16.93, 12.62], [1.45, 18.11, 12.66], [0.0, 20.99, 13.43], [1.45, 20.94, 14.41], [1.45, 18.24, 14.52], [0.0, 18.19, 15.5], [1.45, 21.06, 16.27], [0.0, 22.24, 16.31], [2.9, 19.71, 16.44], [1.45, 20.89, 18.19], [1.45, 18.36, 18.32], [0.0, 19.54, 18.36], [1.45, 22.42, 19.13], [0.0, 22.37, 20.11], [0.0, 19.66, 20.22], [1.45, 19.61, 21.2], [0.0, 16.88, 21.97], [1.45, 18.06, 22.01], [1.45, 21.14, 22.14], [0.0, 22.3, 23.89], [-0.0, 19.76, 24.01], [1.45, 20.94, 24.04], [-0.01, 18.22, 24.87], [1.44, 18.21, 25.87], [1.46, 21.03, 25.88], [0.01, 20.99, 26.85], [1.43, 18.24, 27.77], [0.01, 19.51, 27.79], [2.86, 16.96, 27.85], [2.66, 16.9, 39.31], [1.27, 16.1, 37.12], [2.62, 16.88, 34.76], [1.24, 15.9, 32.26], [2.69, 16.97, 30.08], [1.05, 14.4, 39.31], [2.56, 13.6, 37.12], [1.01, 14.39, 34.76], [2.62, 13.44, 32.35], [1.21, 14.1, 30.08], [2.34, 11.91, 39.31], [0.95, 11.11, 37.12], [2.3, 11.9, 34.76], [1.15, 11.01, 32.37], [2.73, 11.63, 29.98], [0.73, 9.42, 39.31], [2.24, 8.62, 37.12], [0.69, 9.4, 34.76], [2.44, 8.7, 32.59], [0.18, 8.88, 29.86], [2.02, 6.92, 39.31], [0.62, 6.12, 37.12], [1.98, 6.91, 34.76], [0.45, 6.01, 32.71], [1.57, 6.97, 30.8], [0.4, 4.43, 39.31], [1.91, 3.63, 37.12], [0.36, 4.42, 34.76], [1.84, 3.68, 32.31], [0.1, 5.03, 29.83], [1.69, 1.94, 39.31], [0.3, 1.14, 37.12], [1.65, 1.92, 34.76], [0.23, 1.15, 32.44], [1.58, 2.3, 30.27], [2.98, 21.88, 39.31], [1.59, 21.08, 37.12], [2.94, 21.87, 34.76], [1.54, 21.01, 32.12], [0.03, -0.03, 29.88], [1.37, 19.39, 39.31], [2.88, 18.59, 37.12], [1.33, 19.38, 34.76], [2.83, 18.46, 32.45], [0.1, 19.63, 30.01]], "largest_force_eV_per_A": 0.021}, "notes_on_the_results": {"warnings": ["The interface has rearranged, moving an atom of Ti in Ti by 1.3 Å. The work includes that, and another search could end elsewhere."]}, "run_times": ["structure search with the learned potential PET-MAD and D3 (205 atoms): 669 s on 16 vCPUs (Intel Xeon).", "r²SCAN+rVV10 potentials and edges of a bulk crystal in our DFT code (10 atoms): 5 s on 16 vCPUs (Intel Xeon).", "HSE06 band edges of a bulk crystal in our DFT code (10 atoms): 27 s on 16 vCPUs (Intel Xeon).", "r²SCAN+rVV10 relaxation of a slab in our DFT code, 3 runs (45 to 205 atoms): 95 to 1,325 s each on 16 vCPUs (AMD EPYC, Intel Xeon).", "r²SCAN+rVV10 single point of a slab in our DFT code (205 atoms): 352 s on 60 vCPUs (AMD EPYC).", "r²SCAN+rVV10 single point of a slab in our DFT code, 2 runs (45 to 160 atoms): 77 to 128 s each on 16 vCPUs (AMD EPYC, Intel Xeon)."]}